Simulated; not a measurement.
{"material": "P6/mmm CoSn(0001) on P6₃/mmc BN(0001)", "family": "metals on semiconductors and insulators", "design": {"substrate": "BN", "film": "CoSn", "fit": 1}, "method": "One abrupt interface between two stoichiometric slabs in vacuum, at 0 K, with the film strained to the substrate. Indices are on the axes of each space group's standard setting. Each crystal was relaxed beforehand in r²SCAN+rVV10 in VASP. The learned potential PET-MAD ranked its faces and endings, and with D3 chose the arrangement, and but for magnetic metals and some other magnets set the film's thinning and inner displacements and each slab's far face, which DFT holds as they are. r²SCAN+rVV10 in our DFT code (PAW, 480 eV, dipole correction) relaxed up to 6 Å on each side of the interface, and the same atoms of each slab alone, for up to three pairs of endings. The values are those of the pair with the highest work of separation less the cost of its two cuts, which is the potential's less what the bare slabs gain in DFT. Band edges are those of the unstrained bulk crystals in HSE06, plus any spin–orbit shift from r²SCAN in VASP, lined up by the atoms' potentials in each slab's middle, and followed to the interface along any field there.", "check_against_measurements": {"summary": "The barriers were compared with published measurements on 249 pairs, whatever face was measured and with a pair's two barriers related by its measured gap, and were 0.45 eV off for electrons and 0.53 for holes (root mean square), with the largest misses on wide gaps. Their differences between two substrates under one metal beat predicting none, though for electrons only narrowly without the gaps of over 5 eV, but those between two metals on one substrate didn't: they were 0.44 eV off against 0.38, though 70% of those measured at 0.2 eV or more had the right sign. The works were compared with those of 62 pairs, mostly from liquid drops on ceramics or glass and then raised by 28% (the median by which the solid metals' calculated surface energies exceed their liquids' measured surface tensions), and were 0.76 J/m² too high on average, most of all on nitrides, SiC and diamond, and their differences were worse than predicting none (1.04 against 0.54 J/m²). The dipole is unchecked. Where two metals' barriers were calculated to differ by 0.65 eV or more, the measured difference was typically a third of that, so a ranking of metals is the calculation's, and may not hold in real contacts. The 25 electron barriers that were calculated at 0.6 eV or less, with 1.5 eV or more for holes, were 0.5 eV too low on average. About a fifth of the library was added after this comparison: most of its magnets, ordered alloys and semimetals, every crystal of over 24 atoms, and those with Pr, Nd or a noble gas. Eleven electron barriers with those metals, seven of them Cr's, were then 0.77 eV off, or 0.43 without Cr on BN, which was 2.2 eV too low. Three more were stopped unfinished.", "properties": {"electron barrier": {"bar": "missed, with an error in a change of substrate of 0.63 eV, against a bar of 0.40 and 1.31 for predicting no change", "least_change_taken_as_resolved": "0.65 eV"}, "hole barrier": {"bar": "missed, with an error in a change of substrate of 0.80 eV, against a bar of 0.40 and 1.71 for predicting no change", "least_change_taken_as_resolved": "0.8 eV"}}, "failed": {"a barrier's change between two metals on one substrate": "an error of 0.44 eV, against a bar of 0.40 and 0.38 for predicting no change", "work of separation": "an error in a change of 1.04 J/m², against a bar of 0.45 and 0.54 for predicting no change"}}, "known_limit": "Against measurements of liquid metals on crystals with a gap, this method's works of separation did worse than predicting no change. They are those of ideal, clean faces, and can be many times the measured ones, above all on diamond, SiC and nitrides.", "warnings": ["CoSn is taken to have no magnetic order, and so has no spin here, whether or not r²SCAN would give it a moment.", "Nothing tests how far the two crystals would react in time, or whether this interface could be grown. Other faces, endings or oxygen contents can give very different values."], "substrate": {"formula": "BN", "space_group": "P6_3/mmc", "lattice_lengths_A": [2.502, 2.502, 6.471], "face": "(0001)", "cells_in_the_ending": 1, "outer_planes_before_relaxing": "BN, BN at 3.2 Å", "on_the_relaxed_bare_face": "each element's outermost atom lies at a depth of 0.0 Å for B and 0.0 Å for N", "hse06_gap_eV": 5.52, "r2scan_rvv10_gap_without_spin_orbit_coupling_eV": 4.72, "spin_orbit_coupling_included": false, "bare_ionisation_energy_eV": 6.58, "bare_electron_affinity_eV": 1.07}, "film": {"formula": "CoSn", "space_group": "P6/mmm", "lattice_lengths_A": [5.231, 5.231, 4.174], "face": "(0001)", "cells_in_the_ending": 1, "outer_planes_before_relaxing": "Co₃Sn, Sn₂ at 2.1 Å", "on_the_relaxed_bare_face": "each element's outermost atom lies at a depth of 0.0 Å for Sn and 0.4 Å for Co", "note": "The lattice lengths are the unstrained crystal's, and the bare levels the strained film's.", "bare_work_function_eV": 4.74}, "fit": "3 cells of CoSn(0001) on 13 of BN(0001), with [01-10] along [7-5-20], in 70.5 Å² and 210 atoms; the film is strained by −0.4% and −0.4% in the plane and +0.3% along its normal", "values": {"electron_barrier_eV": 2.89, "hole_barrier_eV": 2.62, "work_of_separation_J_per_m2": 0.41, "shortest_distance_across_A": 3.2, "interface_dipole_eV": 0.78}, "standard_errors": {}, "definitions": {"electron_barrier_eV": "The substrate's conduction edge less the Fermi level.", "hole_barrier_eV": "The Fermi level less the substrate's valence edge.", "work_of_separation_J_per_m2": "The energy to part the interface into two relaxed slabs, with the film still strained.", "shortest_distance_across_A": "The shortest distance between an atom of the substrate and one of the film.", "interface_dipole_eV": "How far joining raises the film's levels against the substrate's, from where a common vacuum level puts them."}, "search": ["the learned potential PET-MAD, with D3's dispersion, relaxed 32 placings of 3 pairs of endings, and has a work of separation of 0.26 J/m² for this one", "BN ends, before relaxing and in one cell of its face, in BN, BN at 3.2 Å", "CoSn ends, before relaxing and in one cell of its face, in Co₃Sn, Sn₂ at 2.1 Å"], "other_endings": ["in the same DFT with CoSn ending in Sn₂, Co₃Sn at 2.1 Å, which ranks 0.09 J/m² behind: electron barrier 3.07 eV, hole barrier 2.45 eV, dipole +0.37 eV and work of separation 0.31 J/m², with a bare work function of 4.50 eV for CoSn and Sn–B nearest across (its joined cell's furthest atom, of N, moved 0.23 Å)", "in the same DFT with CoSn ending in Sn, Co₃Sn at 2.1 Å (the cut goes through a plane of Sn₂, and leaves it partly filled, with Sn), which ranks 0.21 J/m² behind: electron barrier 3.16 eV, hole barrier 2.35 eV, dipole +0.39 eV and work of separation 0.25 J/m², with a bare work function of 4.63 eV for CoSn and Sn–B nearest across (its joined cell's furthest atom, of Sn, moved 0.22 Å)"], "bonding": "shortest distance across 3.20 Å (Sn–N, the film's atom first); contacts within 1.17 times their covalent radii and 0.7 Å of both atoms' shortest: none", "structure": {"cell_A": [[-2.502, 8.668, 0.0], [-6.256, -6.501, 0.0], [0.0, 0.0, 43.2]], "symbols": "B N B N B N B N B N B N B N B N B N B N B N B N B N B N B N B N B N B N B N B N B N B N B N B N B N B N B N B N B N B N B N B N B N B N B N B N B N B N B N B N B N B N B N B N B N B N B N B N B N B N B N B N B N B N B N B N B N B N B N B N B N B N B N B N B N B N B N B N B N B N B N B N B N B N B N B N B N B N Sn Sn Co Co Co Sn Sn Sn Co Co Co Sn Sn Sn Co Co Co Sn Sn Sn Co Co Co Sn Sn Sn Co Co Co Sn Sn Sn Co Co Co Sn Sn Sn Co Co Co Sn Sn Sn Co Co Co Sn Sn Sn Co Co Co Sn", "substrate_atoms": 156, "positions_from_the_learned_potential_A": [[-4.99, -2.89, 6.62], [-3.74, -3.61, 6.62], [-3.76, -3.62, 9.94], [-5.01, -2.9, 9.94], [-5.0, -2.89, 13.31], [-3.75, -3.61, 13.31], [-3.75, -3.61, 16.54], [-5.0, -2.89, 16.54], [-4.97, -2.86, 19.87], [-3.72, -3.58, 19.88], [-3.7, -3.56, 23.28], [-4.95, -2.83, 23.12], [-6.24, -0.72, 6.62], [-4.99, -1.44, 6.62], [-5.01, -1.45, 9.94], [-6.27, -0.73, 9.94], [-6.26, -0.72, 13.31], [-5.0, -1.44, 13.31], [-5.0, -1.44, 16.54], [-6.26, -0.72, 16.54], [-6.22, -0.69, 19.87], [-4.97, -1.42, 19.86], [-4.95, -1.39, 23.13], [-6.21, -0.67, 23.16], [-7.49, 1.44, 6.62], [-6.24, 0.72, 6.62], [-6.27, 0.71, 9.94], [-7.52, 1.44, 9.94], [-7.51, 1.44, 13.31], [-6.26, 0.72, 13.31], [-6.26, 0.72, 16.54], [-7.51, 1.44, 16.54], [-7.48, 1.48, 19.88], [-6.23, 0.76, 19.88], [-6.2, 0.78, 23.18], [-7.45, 1.49, 23.2], [-3.74, -0.72, 6.62], [-2.49, -1.44, 6.62], [-2.51, -1.45, 9.94], [-3.76, -0.73, 9.94], [-3.75, -0.72, 13.31], [-2.5, -1.44, 13.31], [-2.5, -1.44, 16.54], [-3.75, -0.72, 16.54], [-3.72, -0.69, 19.87], [-2.47, -1.42, 19.87], [-2.45, -1.38, 23.18], [-3.7, -0.66, 23.09], [-4.99, 1.44, 6.62], [-3.74, 0.72, 6.62], [-3.76, 0.71, 9.94], [-5.01, 1.44, 9.94], [-5.0, 1.44, 13.31], [-3.75, 0.72, 13.31], [-3.75, 0.72, 16.54], [-5.0, 1.44, 16.54], [-4.97, 1.47, 19.87], [-3.72, 0.75, 19.87], [-3.7, 0.78, 23.17], [-4.95, 1.49, 23.27], [-6.24, 3.61, 6.62], [-4.99, 2.89, 6.62], [-5.01, 2.88, 9.94], [-6.27, 3.6, 9.94], [-6.26, 3.61, 13.31], [-5.0, 2.89, 13.31], [-5.0, 2.89, 16.54], [-6.26, 3.61, 16.54], [-6.22, 3.64, 19.88], [-4.97, 2.92, 19.88], [-4.97, 2.92, 23.55], [-6.22, 3.67, 23.41], [-2.49, 1.44, 6.62], [-1.23, 0.72, 6.62], [-1.26, 0.71, 9.94], [-2.51, 1.44, 9.94], [-2.5, 1.44, 13.31], [-1.25, 0.72, 13.31], [-1.25, 0.72, 16.54], [-2.5, 1.44, 16.54], [-2.47, 1.48, 19.86], [-1.22, 0.75, 19.87], [-1.2, 0.78, 23.09], [-2.45, 1.51, 23.13], [-3.74, 3.61, 6.62], [-2.49, 2.89, 6.62], [-2.51, 2.88, 9.94], [-3.76, 3.6, 9.94], [-3.75, 3.61, 13.31], [-2.5, 2.89, 13.31], [-2.5, 2.89, 16.54], [-3.75, 3.61, 16.54], [-3.72, 3.64, 19.89], [-2.47, 2.92, 19.88], [-2.44, 2.94, 23.38], [-3.69, 3.65, 23.69], [-4.99, 5.78, 6.62], [-3.74, 5.06, 6.62], [-3.76, 5.05, 9.94], [-5.01, 5.77, 9.94], [-5.0, 5.78, 13.31], [-3.75, 5.06, 13.31], [-3.75, 5.06, 16.54], [-5.0, 5.78, 16.54], [-4.97, 5.81, 19.88], [-3.72, 5.09, 19.89], [-3.71, 5.13, 23.66], [-4.96, 5.83, 23.33], [-6.24, -5.06, 6.62], [-7.49, 2.89, 6.62], [-7.52, 2.88, 9.94], [-6.27, -5.07, 9.94], [-6.26, -5.06, 13.31], [-7.51, 2.89, 13.31], [-7.51, 2.89, 16.54], [-6.26, -5.06, 16.54], [-6.22, -5.02, 19.88], [-7.47, 2.93, 19.87], [-7.46, 2.94, 23.25], [-6.2, -5.0, 23.1], [-1.23, 3.61, 6.62], [-6.24, -3.61, 6.62], [-6.27, -3.62, 9.94], [-1.26, 3.6, 9.94], [-1.25, 3.61, 13.31], [-6.26, -3.61, 13.31], [-6.26, -3.61, 16.54], [-1.25, 3.61, 16.54], [-1.21, 3.65, 19.88], [-6.22, -3.58, 19.87], [-6.2, -3.55, 23.14], [-1.19, 3.68, 23.26], [-2.49, 5.78, 6.62], [-7.49, -1.44, 6.62], [-7.52, -1.45, 9.94], [-2.51, 5.77, 9.94], [-2.5, 5.78, 13.31], [-7.51, -1.44, 13.31], [-7.51, -1.44, 16.54], [-2.5, 5.78, 16.54], [-2.47, 5.81, 19.89], [-7.47, -1.41, 19.88], [-7.44, -1.38, 23.4], [-2.44, 5.86, 23.63], [-1.23, -0.72, 6.62], [-2.49, 7.22, 6.62], [-2.51, 7.21, 9.94], [-1.26, -0.73, 9.94], [-1.25, -0.72, 13.31], [-2.5, 7.22, 13.31], [-2.5, 7.22, 16.54], [-1.25, -0.72, 16.54], [-1.22, -0.69, 19.88], [-2.47, 7.25, 19.88], [-2.46, 7.3, 23.37], [-1.21, -0.66, 23.14], [-7.39, 3.38, 36.58], [-3.22, 7.71, 36.58], [-2.8, 6.27, 34.44], [-2.18, -0.6, 34.44], [-8.44, 2.3, 34.44], [-1.55, 1.93, 34.48], [-7.39, 3.38, 32.35], [-3.22, 7.71, 32.35], [-2.81, 6.25, 30.24], [-2.16, -0.6, 30.27], [-8.43, 2.28, 30.27], [-1.55, 1.93, 30.24], [-7.39, 3.39, 28.22], [-3.18, 7.65, 28.17], [-2.73, 6.23, 25.84], [-2.15, -0.55, 26.26], [-8.42, 2.31, 26.21], [-1.54, 1.94, 26.12], [-2.39, 4.83, 36.58], [-4.47, 2.66, 36.58], [-4.05, 1.22, 34.44], [-5.93, 3.01, 34.44], [-3.43, 3.75, 34.44], [-5.31, 5.55, 34.48], [-2.39, 4.83, 32.35], [-4.47, 2.66, 32.35], [-4.06, 1.24, 30.26], [-5.92, 3.02, 30.26], [-3.43, 3.75, 30.23], [-5.31, 5.55, 30.28], [-2.43, 4.8, 28.09], [-4.49, 2.7, 28.12], [-4.05, 1.19, 26.19], [-5.98, 3.12, 26.07], [-3.49, 3.73, 25.86], [-5.33, 5.65, 26.1], [-3.64, -0.23, 36.58], [-5.72, -2.4, 36.58], [-5.3, -3.84, 34.44], [-7.18, -2.04, 34.44], [-4.69, -1.31, 34.44], [-6.56, 0.49, 34.48], [-3.64, -0.23, 32.35], [-5.72, -2.4, 32.35], [-5.31, -3.85, 30.3], [-7.22, -2.04, 30.26], [-4.68, -1.3, 30.3], [-6.56, 0.49, 30.26], [-3.62, -0.21, 28.24], [-5.74, -2.38, 28.26], [-5.32, -3.81, 26.26], [-7.14, -2.06, 26.18], [-4.72, -1.28, 26.27], [-6.54, 0.53, 26.14]], "relaxed_positions_A": [[-4.99, -2.89, 6.62], [-3.74, -3.61, 6.62], [-3.76, -3.62, 9.94], [-5.01, -2.9, 9.94], [-5.0, -2.89, 13.31], [-3.75, -3.61, 13.31], [-3.75, -3.61, 16.54], [-5.0, -2.89, 16.54], [-4.98, -2.86, 19.77], [-3.73, -3.58, 19.77], [-3.71, -3.56, 22.99], [-4.95, -2.83, 22.97], [-6.24, -0.72, 6.62], [-4.99, -1.44, 6.62], [-5.01, -1.45, 9.94], [-6.27, -0.73, 9.94], [-6.26, -0.72, 13.31], [-5.0, -1.44, 13.31], [-5.0, -1.44, 16.54], [-6.26, -0.72, 16.54], [-6.23, -0.69, 19.77], [-4.98, -1.41, 19.77], [-4.95, -1.39, 22.98], [-6.2, -0.66, 22.97], [-7.49, 1.44, 6.62], [-6.24, 0.72, 6.62], [-6.27, 0.71, 9.94], [-7.52, 1.44, 9.94], [-7.51, 1.44, 13.31], [-6.26, 0.72, 13.31], [-6.26, 0.72, 16.54], [-7.51, 1.44, 16.54], [-7.48, 1.48, 19.77], [-6.23, 0.75, 19.77], [-6.2, 0.78, 22.96], [-7.46, 1.5, 22.97], [-3.74, -0.72, 6.62], [-2.49, -1.44, 6.62], [-2.51, -1.45, 9.94], [-3.76, -0.73, 9.94], [-3.75, -0.72, 13.31], [-2.5, -1.44, 13.31], [-2.5, -1.44, 16.54], [-3.75, -0.72, 16.54], [-3.73, -0.69, 19.77], [-2.47, -1.41, 19.77], [-2.45, -1.38, 23.0], [-3.7, -0.66, 22.98], [-4.99, 1.44, 6.62], [-3.74, 0.72, 6.62], [-3.76, 0.71, 9.94], [-5.01, 1.44, 9.94], [-5.0, 1.44, 13.31], [-3.75, 0.72, 13.31], [-3.75, 0.72, 16.54], [-5.0, 1.44, 16.54], [-4.98, 1.48, 19.77], [-3.73, 0.75, 19.77], [-3.7, 0.78, 22.99], [-4.95, 1.5, 22.97], [-6.24, 3.61, 6.62], [-4.99, 2.89, 6.62], [-5.01, 2.88, 9.94], [-6.27, 3.6, 9.94], [-6.26, 3.61, 13.31], [-5.0, 2.89, 13.31], [-5.0, 2.89, 16.54], [-6.26, 3.61, 16.54], [-6.23, 3.64, 19.77], [-4.98, 2.92, 19.77], [-4.95, 2.95, 23.01], [-6.2, 3.67, 22.99], [-2.49, 1.44, 6.62], [-1.23, 0.72, 6.62], [-1.26, 0.71, 9.94], [-2.51, 1.44, 9.94], [-2.5, 1.44, 13.31], [-1.25, 0.72, 13.31], [-1.25, 0.72, 16.54], [-2.5, 1.44, 16.54], [-2.47, 1.48, 19.77], [-1.22, 0.75, 19.77], [-1.2, 0.78, 22.98], [-2.45, 1.5, 22.98], [-3.74, 3.61, 6.62], [-2.49, 2.89, 6.62], [-2.51, 2.88, 9.94], [-3.76, 3.6, 9.94], [-3.75, 3.61, 13.31], [-2.5, 2.89, 13.31], [-2.5, 2.89, 16.54], [-3.75, 3.61, 16.54], [-3.73, 3.64, 19.77], [-2.47, 2.92, 19.77], [-2.45, 2.95, 22.99], [-3.7, 3.67, 23.02], [-4.99, 5.78, 6.62], [-3.74, 5.06, 6.62], [-3.76, 5.05, 9.94], [-5.01, 5.77, 9.94], [-5.0, 5.78, 13.31], [-3.75, 5.06, 13.31], [-3.75, 5.06, 16.54], [-5.0, 5.78, 16.54], [-4.98, 5.81, 19.77], [-3.73, 5.09, 19.78], [-3.7, 5.11, 23.03], [-4.96, 5.84, 23.03], [-6.24, -5.06, 6.62], [-7.49, 2.89, 6.62], [-7.52, 2.88, 9.94], [-6.27, -5.07, 9.94], [-6.26, -5.06, 13.31], [-7.51, 2.89, 13.31], [-7.51, 2.89, 16.54], [-6.26, -5.06, 16.54], [-6.23, -5.03, 19.77], [-7.48, 2.92, 19.77], [-7.46, 2.95, 22.99], [-6.2, -5.0, 22.97], [-1.23, 3.61, 6.62], [-6.24, -3.61, 6.62], [-6.27, -3.62, 9.94], [-1.26, 3.6, 9.94], [-1.25, 3.61, 13.31], [-6.26, -3.61, 13.31], [-6.26, -3.61, 16.54], [-1.25, 3.61, 16.54], [-1.22, 3.64, 19.77], [-6.23, -3.58, 19.77], [-6.2, -3.55, 22.98], [-1.2, 3.67, 22.98], [-2.49, 5.78, 6.62], [-7.49, -1.44, 6.62], [-7.52, -1.45, 9.94], [-2.51, 5.77, 9.94], [-2.5, 5.78, 13.31], [-7.51, -1.44, 13.31], [-7.51, -1.44, 16.54], [-2.5, 5.78, 16.54], [-2.47, 5.81, 19.77], [-7.48, -1.41, 19.77], [-7.46, -1.39, 22.99], [-2.45, 5.84, 23.01], [-1.23, -0.72, 6.62], [-2.49, 7.22, 6.62], [-2.51, 7.21, 9.94], [-1.26, -0.73, 9.94], [-1.25, -0.72, 13.31], [-2.5, 7.22, 13.31], [-2.5, 7.22, 16.54], [-1.25, -0.72, 16.54], [-1.22, -0.69, 19.77], [-2.47, 7.25, 19.77], [-2.45, 7.28, 23.0], [-1.2, -0.66, 22.98], [-7.4, 3.37, 36.92], [-3.23, 7.7, 36.93], [-2.81, 6.26, 34.78], [-2.19, -0.61, 34.78], [-8.45, 2.29, 34.78], [-1.56, 1.92, 34.82], [-7.4, 3.37, 32.7], [-3.23, 7.7, 32.7], [-2.81, 6.25, 30.6], [-2.19, -0.61, 30.6], [-8.44, 2.28, 30.6], [-1.56, 1.92, 30.58], [-7.4, 3.37, 28.52], [-3.23, 7.7, 28.51], [-2.79, 6.25, 26.49], [-2.18, -0.55, 26.5], [-8.47, 2.3, 26.5], [-1.56, 1.98, 26.22], [-2.4, 4.81, 36.92], [-4.48, 2.64, 36.93], [-4.06, 1.2, 34.78], [-5.94, 3.0, 34.78], [-3.44, 3.73, 34.78], [-5.32, 5.53, 34.82], [-2.4, 4.81, 32.7], [-4.48, 2.64, 32.7], [-4.07, 1.2, 30.6], [-5.94, 3.0, 30.6], [-3.44, 3.73, 30.6], [-5.32, 5.53, 30.58], [-2.4, 4.81, 28.5], [-4.49, 2.64, 28.51], [-4.05, 1.18, 26.5], [-5.94, 3.07, 26.5], [-3.48, 3.73, 26.48], [-5.3, 5.6, 26.2], [-3.65, -0.24, 36.92], [-5.73, -2.41, 36.93], [-5.32, -3.85, 34.78], [-7.19, -2.06, 34.78], [-4.7, -1.33, 34.78], [-6.57, 0.48, 34.82], [-3.65, -0.24, 32.7], [-5.73, -2.41, 32.7], [-5.32, -3.86, 30.61], [-7.2, -2.05, 30.6], [-4.69, -1.33, 30.61], [-6.57, 0.48, 30.58], [-3.65, -0.25, 28.52], [-5.73, -2.41, 28.52], [-5.29, -3.86, 26.5], [-7.16, -2.01, 26.5], [-4.71, -1.31, 26.5], [-6.56, 0.54, 26.22]], "largest_force_eV_per_A": 0.028}, "run_times": ["structure search with the learned potential PET-MAD and D3 (210 atoms): 584 s on 16 vCPUs (Intel Xeon).", "r²SCAN+rVV10 potentials and edges of a bulk crystal in our DFT code (4 atoms): 3 s on 16 vCPUs (AMD EPYC).", "HSE06 band edges of a bulk crystal in our DFT code (4 atoms): 4 s on 16 vCPUs (AMD EPYC).", "r²SCAN+rVV10 relaxation of a slab in our DFT code, 7 runs (54 to 210 atoms): 53 to 1,765 s each on 16 vCPUs (Intel Xeon).", "r²SCAN+rVV10 single point of a slab in our DFT code, 7 runs (54 to 210 atoms): 61 to 733 s each on 16 vCPUs (Intel Xeon)."]}